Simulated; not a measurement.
{"film": "amorphous In₂O₃ (in cells of 150 atoms)", "defect": "an oxygen vacancy", "series": "Oxygen vacancies in amorphous In₂O₃ (in cells of 150 atoms), from site to site", "method": "Plane-wave PAW DFT in our DFT code, at the one k-point (¼, ¼, ¼) and at the film's own fixed lattice. r²SCAN found the structures, with the middle of a smooth cutoff at 330 eV in the searches and then at 540 eV. HSE06, DD-PBE0 and HISS are single points at those structures, at 510 eV. DD-PBE0 has 1/ε∞ = 0.238 of exact exchange, by the film's calculated ε∞, and HISS is a double range-separated hybrid. An even number of electrons was relaxed without spin, and then tested for a lower magnetic state in r²SCAN, but in the hybrids only at saddles with a narrow gap. \"HSE06, relaxed\" is no single point, but has each structure converged again in HSE06. At each charge DFT relaxed starting structures about the site, and for a full shell that stayed there a learned potential proposed more. The lowest form at the site was taken, which needn't be the lowest in the cell. Where hops were searched, it then settled, step by step, into any lower minimum that it reaches with its electrons kept, either over less than 0.2 eV or, if that minimum is no hop away, by a way no higher than its lowest hop. Values are for the settled form unless they say otherwise. A vacancy lies at that O site of the perfect film which is left over when all O are matched to those by the least movement, so it can move while trapped electrons stay on some of the same metals. An ionised one often settles at another site, and its main level then includes that move. Annealing, which wasn't done, would let an ionised one find lower sites and the glass close up further about it, and so raise its levels. Where no other start held two electrons, some moved metals or an O by 1 to 3 Å to make room for them, and how fast such a form arises is unknown. A hop moves an O or H by over 1.5 Å to another site, or changes what an H is bonded to. It keeps any trapped electrons at every minimum and saddle on its way, and in r²SCAN has a barrier back of at least 0.15 eV. Its barrier is r²SCAN's highest saddle over the start, with no zero-point energy or correction for images. Where it has several, those within 0.1 eV of that one were tested too, and some lower ones, as where its prefactor is large. Its rate adds the waiting time over any of them that lengthens the wait by a quarter or more in some method. An untested one may still be the slowest. A rate is along that one way, and counts no time in any minimum but the start. A hop's end may fall further. A single hop may be undone, so these aren't the activation energies of diffusion. Climbing-image nudged elastic bands (NEBs) ran towards the likeliest neighbouring minima. A saddle was sought at each hump, and any that converged was relaxed down both sides, until saddles, or NEBs with no hump, joined the two ends, or a few rounds had run. The lowest hops found are given, with each sort of end in turn. Rates are from harmonic transition-state theory with quantum modes and no thermal expansion, times Skodje and Truhlar's tunnelling factor for a parabolic barrier. A prefactor is one saddle's rate divided by exp(−barrier/kT), so it includes the zero-point energy, which the barrier leaves out. Every method's rate has r²SCAN's prefactor, in which any other mode within 15 cm⁻¹ of zero counts as 15. The modes are the whole cell's, at the lower cutoff. Structures and charges are r²SCAN's. A metal counts as bonded to O and to H within 2.65 and 2.45 Å for In. A bond to O is broken or made if it passes that by 0.15 Å on both sides. Coordinates are in Å from the O, the vacant site, the H or the middle of two H.", "film's_making": "The film is modelled by 6 cubic and periodic cells of 150 atoms, with no surface and no hydrogen of their own. They're fully oxidised (In at +3), so no cation dopes them, and they have no carriers. A learned potential cooled each from a melt, at 30 K/ps from 1,900 to 700 K, at no pressure. 6 more of this film's cells were dropped for beginning to crystallise. r²SCAN relaxed the cells to zero pressure, though a cube keeps a shear stress, mostly of 1 to 2 GPa, and aged them: it put a vacancy (neutral, and +2) or a proton at each O, or a hydride beside each metal atom, relaxed, undid that and relaxed again, and kept forms that were over 0.04 eV lower with no O–O or metal–metal bond. A wider search can still find lower ones. A sputtered or ALD film isn't made so, and its structure may differ.", "known_errors": "A random sample of defects was repeated, across some tens of amorphous oxides of In or Sn with various other cations. At the same structures, 55 r²SCAN barriers differed in VASP by 0.04 eV (root mean square; 5% of their mean). Against the RPA at the same structures, 227 barriers differed by 14% of their mean in r²SCAN, 8% in HSE06, 7% in DD-PBE0 and 18% in HISS (root mean squares). On average r²SCAN's were 7% lower, and HISS's 7% higher. The following tests are of the same methods in amorphous In–Ga–Zn oxides, and not in this film. At 34 sites r²SCAN's search was repeated with twice the effort and another seed. Of their 50 lowest barriers, 37 stayed within 0.05 eV. The rest moved by a median of 24%, and three several-fold, mostly as the defect began in another form. At the full cutoff and with opposite finite differences, 12 hops' r²SCAN prefactors moved by 0.08 of a decade (root mean square; 20%), but the harmonic approximation itself wasn't tested. Converged again in cells eight times as large, in r²SCAN at the lower cutoff, 61 barriers moved by 0.10 eV (root mean square; 12% of their mean), and most where the defect rearranges the film widely. Nine more had saddles whose filled level lay over r²SCAN's conduction edge or within 0.3 eV of it, and at least four of those ionised. Even with their electrons kept at the defect, the nine fell by 25% on average (17% in HSE06 at those structures), and two by over 75%. ", "lab_check": "Nothing that this method gives for defects in this film has been checked against measurements. Against six measured amorphous oxides with Sn or Mg, HSE06's gaps were on average 31% too narrow, and HISS's and DD-PBE0's 12 and 15% off (root mean squares). What follows is of the same method in oxides of In, Ga and Zn alone. We found no measured barrier or rate that is known to be this defect's, so these values are unchecked. Models of films' anneals and transistors' drift that were built on like calculations have missed their tests against measurements.", "cell": {"atoms": "In60 O90", "side_Å": 12.55, "film's_density_g/cm³": 7.01}, "site": "cell 6, site 63 (In4), an O that was chosen at random, apart from its cell's others", "charges": [{"charge": "+2", "start": {"vacant_O_site_in_the_perfect_film,_which_isn't_the_chosen_one": {"its_metals_(and_how_many_O_each_has)": "In at 2.11 Å (6 O), In at 2.12 Å (6 O), In at 2.24 Å (7 O), In at 2.29 Å (5 O)", "Bader_charge_e": -1.29, "electron's_potential_energy_over_the_mean_at_O_eV": 0.57}}, "search": "23 relaxations at neighbouring places, 37 NEBs and 39 saddles", "hops": [{"hop": "the vacancy moves", "saddles_on_the_way": 2, "at_the_highest": "a rearrangement on the way", "film's_change": {"furthest_move": "O by 2.39 Å", "move_over_0.5_Å": "3 O", "bonds_broken": "5 In–O", "bonds_made": "5 In–O"}, "saddle": {"its_unstable_mode_moves_most": "O", "moving_O's_metals": "In at 1.99 Å (5 O), In at 2.06 Å (6 O), In at 2.62 Å (7 O)", "atoms_within_3.5_Å_of_the_moving_O_xyz": "O 0.00 0.00 0.00; In 1.37 -0.33 -1.40; In 0.49 0.40 1.96; In -0.67 -2.36 0.92; O -1.50 -0.68 2.15; O -1.02 -2.20 -1.31; In 0.50 2.84 0.18; O -1.00 2.11 1.75; O 1.05 -1.85 2.06; O 2.13 1.69 1.19; In -2.69 0.76 1.08; O -2.78 0.45 -1.06; In -1.60 -0.48 -2.56; O 1.36 2.30 -1.57; O 0.46 -0.03 -3.27", "imaginary_wavenumber_cm⁻¹": 116}, "end": {"metals_about_the_emptied_site": "In3"}, "end_over_the_start_eV": {"r²SCAN": 0.65, "HSE06": 0.65, "DD-PBE0": 0.65, "HISS": 0.74, "HSE06, relaxed": 0.63}, "barrier_eV": {"r²SCAN": 0.92, "HSE06": 0.9, "DD-PBE0": 0.91, "HISS": 0.95, "HSE06, relaxed": 0.91}, "barrier's_range_across_methods": {"eV": 0.05, "percent_of_their_mean": 5}, "zero-point_change_eV": -0.01, "other_saddles_that_slow_it": [{"over_r²SCAN's_highest_eV": {"r²SCAN": -0.01, "HSE06": -0.03, "DD-PBE0": -0.03, "HISS": -0.04}, "imaginary_wavenumber_cm⁻¹": 63, "zero-point_change_eV": 0.0, "prefactor_THz": {"100 °C": 10.0, "250 °C": 11.0, "400 °C": 12.0}}], "rates": {"100 °C": {"prefactor_THz": 10.0, "log10_of_the_rate_per_second": {"r²SCAN": 0.3, "HSE06": 0.7, "DD-PBE0": 0.6, "HISS": 0.1, "HSE06, relaxed": 0.5}, "range_in_decades": 0.6}, "250 °C": {"prefactor_THz": 11.0, "log10_of_the_rate_per_second": {"r²SCAN": 3.9, "HSE06": 4.1, "DD-PBE0": 4.1, "HISS": 3.7, "HSE06, relaxed": 4.1}, "range_in_decades": 0.4}, "400 °C": {"prefactor_THz": 11.0, "log10_of_the_rate_per_second": {"r²SCAN": 5.9, "HSE06": 6.1, "DD-PBE0": 6.1, "HISS": 5.8, "HSE06, relaxed": 6.0}, "range_in_decades": 0.3}}, "notes": ["Its rates count the other saddle given too, while the barrier and the prefactor beside them are those of r²SCAN's highest alone. A height over it is from single points at both saddles, as the search left them, with spin tested only at a narrow gap. Relaxed HSE06 takes HSE06's."]}, {"hop": "the vacancy moves", "saddles_on_the_way": 2, "film's_change": {"furthest_move": "O by 3.14 Å", "move_over_0.5_Å": "4 O", "bonds_broken": "5 In–O", "bonds_made": "5 In–O"}, "saddle": {"its_unstable_mode_moves_most": "O", "moving_O's_metals": "In at 2.10 Å (6 O), In at 2.15 Å (6 O), In at 2.27 Å (5 O)", "atoms_within_3.5_Å_of_the_moving_O_xyz": "O 0.00 0.00 0.00; In 1.71 1.21 -0.12; In -1.64 1.06 -0.90; In -0.81 -1.15 1.78; O -2.40 -0.31 0.71; O 0.22 2.40 -1.10; O 0.49 -2.50 0.85; In 0.37 -2.63 -1.23; O 3.01 -0.58 0.80; In -0.14 1.87 2.60; O 0.19 -0.11 3.24; O 2.61 0.54 -1.88; O 1.91 1.80 1.96; O -1.40 -2.10 -2.20", "imaginary_wavenumber_cm⁻¹": 110}, "end": {"metals_about_the_emptied_site": "In3"}, "end_over_the_start_eV": {"r²SCAN": 0.71, "HSE06": 0.75, "DD-PBE0": 0.75, "HISS": 0.85, "HSE06, relaxed": 0.73}, "barrier_eV": {"r²SCAN": 1.25, "HSE06": 1.32, "DD-PBE0": 1.31, "HISS": 1.49, "HSE06, relaxed": 1.3}, "barrier's_range_across_methods": {"eV": 0.24, "percent_of_their_mean": 18}, "zero-point_change_eV": -0.02, "rates": {"100 °C": {"prefactor_THz": 14.0, "log10_of_the_rate_per_second": {"r²SCAN": -3.7, "HSE06": -4.6, "DD-PBE0": -4.5, "HISS": -6.9, "HSE06, relaxed": -4.4}, "range_in_decades": 3.2}, "250 °C": {"prefactor_THz": 14.0, "log10_of_the_rate_per_second": {"r²SCAN": 1.1, "HSE06": 0.5, "DD-PBE0": 0.5, "HISS": -1.2, "HSE06, relaxed": 0.6}, "range_in_decades": 2.3}, "400 °C": {"prefactor_THz": 14.0, "log10_of_the_rate_per_second": {"r²SCAN": 3.8, "HSE06": 3.3, "DD-PBE0": 3.3, "HISS": 2.0, "HSE06, relaxed": 3.4}, "range_in_decades": 1.8}}}, {"hop": "the vacancy moves", "saddles_on_the_way": 2, "film's_change": {"furthest_move": "O by 2.58 Å", "move_over_0.5_Å": "9 O and 3 In", "bonds_broken": "12 In–O", "bonds_made": "12 In–O"}, "saddle": {"its_unstable_mode_moves_most": "O", "moving_O's_metals": "In at 2.09 Å (6 O), In at 2.12 Å (6 O), In at 2.43 Å (6 O), In at 2.57 Å (6 O)", "atoms_within_3.5_Å_of_the_moving_O_xyz": "O 0.00 0.00 0.00; In 0.89 -1.89 0.13; In 0.34 1.85 0.99; In -1.52 -0.78 1.73; In 0.96 0.92 -2.20; O -1.66 1.44 1.71; O -2.45 0.25 -1.34; O 1.60 -1.19 -2.00; O 0.33 2.67 -1.13; O 0.29 -1.87 2.24; O 2.73 -0.99 0.65; O 1.21 0.92 2.84; O 2.46 2.18 0.51; O -2.16 -2.50 0.61; O 0.00 -3.19 -1.19; In -3.09 1.57 0.13", "imaginary_wavenumber_cm⁻¹": 132}, "end": {"metals_about_the_emptied_site": "In5"}, "end_over_the_start_eV": {"r²SCAN": 0.1, "HSE06": 0.05, "DD-PBE0": 0.05, "HISS": 0.11, "HSE06, relaxed": 0.03}, "barrier_eV": {"r²SCAN": 1.43, "HSE06": 1.46, "DD-PBE0": 1.46, "HISS": 1.7, "HSE06, relaxed": 1.44}, "barrier's_range_across_methods": {"eV": 0.27, "percent_of_their_mean": 18}, "zero-point_change_eV": -0.01, "rates": {"100 °C": {"prefactor_THz": 21.0, "log10_of_the_rate_per_second": {"r²SCAN": -6.0, "HSE06": -6.5, "DD-PBE0": -6.3, "HISS": -9.6, "HSE06, relaxed": -6.2}, "range_in_decades": 3.7}, "250 °C": {"prefactor_THz": 21.0, "log10_of_the_rate_per_second": {"r²SCAN": -0.4, "HSE06": -0.8, "DD-PBE0": -0.7, "HISS": -3.0, "HSE06, relaxed": -0.6}, "range_in_decades": 2.6}, "400 °C": {"prefactor_THz": 21.0, "log10_of_the_rate_per_second": {"r²SCAN": 2.6, "HSE06": 2.4, "DD-PBE0": 2.4, "HISS": 0.6, "HSE06, relaxed": 2.5}, "range_in_decades": 2.0}}}]}, {"charge": "0", "start": {"vacant_O_site_in_the_perfect_film": {"its_metals_(and_how_many_O_each_has)": "In at 2.15 Å (6 O), In at 2.21 Å (6 O), In at 2.22 Å (6 O), In at 2.24 Å (5 O)", "Bader_charge_e": -1.29, "electron's_potential_energy_over_the_mean_at_O_eV": -0.09}, "trapped_electrons": {"of_the_highest_filled_level": "In with 4 O has 16% (and gains 0.51 e), In with 4 O has 16% (and gains 0.54 e)", "closest_of_those_metals": "In–In at 3.04 Å, against 3.83 in the perfect film"}}, "search": "14 relaxations at neighbouring places, 9 NEBs and 10 saddles", "ionising": "It can give electrons to the conduction band. In r²SCAN the lowest such way found has its top 0.07 eV over the start. That is only an upper bound, and has no rate, since the band lies well over its true edge at this k-point.", "hops": "None with a converged saddle and its electrons trapped all the way was found within about 3.5 eV, which doesn't show that there is none.", "notes": ["The search went on past any minimum in which its electrons stayed on the same two metals, or in the same lone pair of a Sn, Sb or Ge, and counted that as its own site."]}], "note_on_the_runs": "A run of rough relaxations has up to four, with the time of all and the steps of the longest.", "run_times": ["rough r²SCAN relaxations of a search, in our DFT code, 11 runs (149 atoms): 71 to 1,184 s each on 4 vCPUs (AMD EPYC, Intel Xeon).", "rough r²SCAN bands, with their saddles and descents, in our DFT code, 46 runs (149 atoms): 170 to 3,000 s each on 4 vCPUs (AMD EPYC, Intel Xeon).", "r²SCAN saddle search and single point, in our DFT code, 4 runs (149 atoms): 137 to 706 s each on 8 vCPUs (AMD EPYC, Intel Xeon).", "single points in HSE06, DD-PBE0, HISS, with the search for lower states, in our DFT code, 6 runs (149 atoms): 461 to 706 s each on 16 vCPUs (AMD EPYC).", "HSE06 saddle search and single point, in our DFT code, 3 runs (149 atoms): 551 to 1,841 s each on 16 vCPUs (AMD EPYC, Intel Xeon).", "r²SCAN relaxation and single point, in our DFT code, 3 runs (149 atoms): 198 to 355 s each on 8 vCPUs (AMD EPYC, Intel Xeon).", "HSE06 relaxation and single point, in our DFT code, 3 runs (149 atoms): 385 to 464 s each on 16 vCPUs (AMD EPYC).", "the whole cell's rough r²SCAN force constants, by finite differences, in our DFT code, 5 runs (149 atoms): 139 to 166 s each on one H100.", "single points in r²SCAN, HSE06, DD-PBE0, HISS, with the search for lower states, in our DFT code, 2 runs (149 atoms): 35 to 58 s each on one H100."]}